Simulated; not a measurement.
{"formula": "Zr2AtBr5", "space_group": "Amm2", "property": "Bader charges", "method": {"name": "r²SCAN+rVV10, with Bader's analysis of the density", "program": "our DFT code", "known_error": "In our tests on over 100 crystals, our DFT code's and VASP's mean charges of an element differed by 0.01 e in the median, and by about 0.3 e at most, in perchlorates, where our DFT code's match a calculation with all the electrons."}, "notes": ["A Bader charge is not an oxidation state: in a salt it's usually smaller, and in an alloy it also counts how the atoms share the space.", "Our own script averages the atoms' charges, and gives any maximum of the density on a bond between two like atoms of a non-metal or metalloid to those atoms.", "The values leave out spin–orbit coupling.", "The remaining notes are on the crystal's structure and ground state.", "Nearly all the compounds of At from which the hull is built are copies of like elements' compounds, so a missing competing phase is likelier than usual.", "Spin–orbit coupling, left out unless a result names it, is strong in At. In our r²SCAN tests it raised four astatides' formation energies by 0.2 eV per At atom, lowered KAtF₄'s by as much, and narrowed the astatides' gaps by up to 0.9 eV."], "caution": "The crystal's structure or ground state is in some doubt; see the notes after the results.", "structure": {"cell": {"a": 6.309, "b": 11.714, "c": 7.123}, "sites": [["Zr", "4c", 0.2629, 0, 0], ["At", "2a", 0, 0, 0.3512], ["Br", "2b", 0.5, 0, 0.6854], ["Br", "4d", 0, 0.1585, 0.8453], ["Br", "4e", 0.5, 0.168, 0.1443]], "relaxed_in": "r²SCAN+rVV10", "starting_structure": "a guess, made by putting other elements into another crystal's structure, with its cell estimated from like compounds, by learned potentials and a fit to DFT's volumes"}, "values": {"mean_charges_e": {"Zr": 1.8, "At": -0.47, "Br": -0.63}, "mean_basin_volumes_Å3": {"Zr": 14.3, "At": 48.7, "Br": 37.0}}, "ground_state": {"method": "r²SCAN+rVV10", "program": "our DFT code", "energy_above_hull_meV_per_atom": 7, "magnetic_order": "none"}, "notes_on_the_results": {"notes": ["The remaining notes are on the crystal's structure and ground state.", "In r²SCAN+rVV10, a gap as narrow as this crystal's is often half the real one, or less."]}, "run_times": {"this_property": ["Our DFT code, r²SCAN+rVV10 single point with Bader charges (8 atoms, 160 k-points): 19 s on 4 vCPUs (AMD EPYC)."]}}